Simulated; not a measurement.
{"material": "P6/mmm TaB₂(0001) on F-43m CuBr(110)", "family": "metals on semiconductors and insulators", "design": {"substrate": "CuBr", "film": "TaB2", "fit": 1}, "method": "One abrupt interface between two stoichiometric slabs in vacuum, at 0 K, with the film strained to the substrate. Indices are on the axes of each space group's standard setting. Each crystal was relaxed beforehand in r²SCAN+rVV10 in VASP. The learned potential PET-MAD ranked its faces and endings, and with D3 chose the arrangement, and but for magnetic metals and some other magnets set the film's thinning and inner displacements and each slab's far face, which DFT holds as they are. r²SCAN+rVV10 in our DFT code (PAW, 480 eV, dipole correction) relaxed up to 6 Å on each side of the interface, and the same atoms of each slab alone, for up to three pairs of endings. The values are those of the pair with the highest work of separation less the cost of its two cuts, which is the potential's less what the bare slabs gain in DFT. Band edges are those of the unstrained bulk crystals in HSE06, plus any spin–orbit shift from r²SCAN in VASP, lined up by the atoms' potentials in each slab's middle, and followed to the interface along any field there.", "check_against_measurements": {"summary": "The barriers were compared with published measurements on 249 pairs, whatever face was measured and with a pair's two barriers related by its measured gap, and were 0.45 eV off for electrons and 0.53 for holes (root mean square), with the largest misses on wide gaps. Their differences between two substrates under one metal beat predicting none, though for electrons only narrowly without the gaps of over 5 eV, but those between two metals on one substrate didn't: they were 0.44 eV off against 0.38, though 70% of those measured at 0.2 eV or more had the right sign. The works were compared with those of 62 pairs, mostly from liquid drops on ceramics or glass and then raised by 28% (the median by which the solid metals' calculated surface energies exceed their liquids' measured surface tensions), and were 0.76 J/m² too high on average, most of all on nitrides, SiC and diamond, and their differences were worse than predicting none (1.04 against 0.54 J/m²). The dipole is unchecked. Where two metals' barriers were calculated to differ by 0.65 eV or more, the measured difference was typically a third of that, so a ranking of metals is the calculation's, and may not hold in real contacts. The 25 electron barriers that were calculated at 0.6 eV or less, with 1.5 eV or more for holes, were 0.5 eV too low on average. About a fifth of the library was added after this comparison: most of its magnets, ordered alloys and semimetals, every crystal of over 24 atoms, and those with Pr, Nd or a noble gas. Eleven electron barriers with those metals, seven of them Cr's, were then 0.77 eV off, or 0.43 without Cr on BN, which was 2.2 eV too low. Three more were stopped unfinished.", "properties": {"electron barrier": {"bar": "missed, with an error in a change of substrate of 0.63 eV, against a bar of 0.40 and 1.31 for predicting no change", "least_change_taken_as_resolved": "0.65 eV"}, "hole barrier": {"bar": "missed, with an error in a change of substrate of 0.80 eV, against a bar of 0.40 and 1.71 for predicting no change", "least_change_taken_as_resolved": "0.8 eV"}}, "failed": {"a barrier's change between two metals on one substrate": "an error of 0.44 eV, against a bar of 0.40 and 0.38 for predicting no change", "work of separation": "an error in a change of 1.04 J/m², against a bar of 0.45 and 0.54 for predicting no change"}}, "known_limit": "Against measurements of liquid metals on crystals with a gap, this method's works of separation did worse than predicting no change. They are those of ideal, clean faces, and can be many times the measured ones, above all on diamond, SiC and nitrides. Our DFT code often warns that a k-mesh, which is shifted off Γ, lacks the crystal's symmetry. For 107 bulk crystals with that warning, the HSE06 gaps were within 0.1 eV of VASP's. Its effect on the slabs is untested.", "warnings": ["Nothing tests how far the two crystals would react in time, or whether this interface could be grown. Other faces, endings or oxygen contents can give very different values."], "caution": "Some of these results are doubtful; see the notes after them.", "substrate": {"formula": "CuBr", "space_group": "F-43m", "lattice_lengths_A": [5.624, 5.624, 5.624], "face": "(110)", "cells_in_the_ending": 1, "outer_planes_before_relaxing": "CuBr, CuBr at 2.0 Å", "on_the_relaxed_bare_face": "each element's outermost atom lies at a depth of 0.0 Å for Br and 1.3 Å for Cu", "hse06_gap_eV": 2.19, "r2scan_rvv10_gap_without_spin_orbit_coupling_eV": 0.88, "spin_orbit_coupling_included": true, "bare_ionisation_energy_eV": 5.9, "bare_electron_affinity_eV": 3.71}, "film": {"formula": "TaB2", "space_group": "P6/mmm", "lattice_lengths_A": [3.082, 3.082, 3.31], "face": "(0001)", "cells_in_the_ending": 1, "outer_planes_before_relaxing": "Ta, B₂ at 1.7 Å", "on_the_relaxed_bare_face": "each element's outermost atom lies at a depth of 0.0 Å for Ta and 1.5 Å for B", "note": "The lattice lengths are the unstrained crystal's, and the bare levels the strained film's.", "bare_work_function_eV": 4.89}, "fit": "11 cells of TaB₂(0001) on 4 of CuBr(110), with [5-4-10] along [1-10], in 89.4 Å² and 228 atoms; the film is strained by +2.7% and −3.7% in the plane and +0.6% along its normal", "values": {"electron_barrier_eV": 1.19, "hole_barrier_eV": 1.0, "work_of_separation_J_per_m2": 2.34, "shortest_distance_across_A": 2.53, "interface_dipole_eV": -0.01}, "standard_errors": {}, "definitions": {"electron_barrier_eV": "The substrate's conduction edge less the Fermi level.", "hole_barrier_eV": "The Fermi level less the substrate's valence edge.", "work_of_separation_J_per_m2": "The energy to part the interface into two relaxed slabs, with the film still strained.", "shortest_distance_across_A": "The shortest distance between an atom of the substrate and one of the film.", "interface_dipole_eV": "How far joining raises the film's levels against the substrate's, from where a common vacuum level puts them."}, "search": ["the learned potential PET-MAD, with D3's dispersion, relaxed 32 placings of 2 pairs of endings, and has a work of separation of 2.37 J/m² for this one", "CuBr ends, before relaxing and in one cell of its face, in CuBr, CuBr at 2.0 Å", "TaB₂ ends, before relaxing and in one cell of its face, in Ta, B₂ at 1.7 Å"], "other_endings": ["in the same DFT with TaB₂ ending in B₂, Ta at 1.7 Å, which ranks 1.20 J/m² behind: electron barrier 1.31 eV, hole barrier 0.88 eV, dipole +1.27 eV and work of separation 1.09 J/m², with a bare work function of 6.30 eV for TaB₂ and B–Cu nearest across (its joined cell's furthest atom, of Cu, moved 2.75 Å; less sure, for charge in r²SCAN's own bands, a rearranged joined cell, a rearranged bare slab and the start of a reaction or of mixing)"], "bonding": "shortest distance across 2.53 Å (Ta–Cu, the film's atom first); contacts within 1.17 times their covalent radii and 0.7 Å of both atoms' shortest: Ta–Cu 20.1 per nm² at 2.53–3.20 Å, Ta–Br 11.2 per nm² at 2.67–2.79 Å", "structure": {"cell_A": [[7.953, 0.0, 0.0], [0.0, 11.247, 0.0], [0.0, 0.0, 50.4]], "symbols": "Cu Br Cu Br Cu Br Cu Br Cu Br Cu Br Cu Br Cu Br Cu Br Cu Br Cu Br Cu Br Cu Br Cu Br Cu Br Cu Br Cu Br Cu Br Cu Br Cu Br Cu Br Cu Br Cu Br Cu Br Cu Br Cu Br Cu Br Cu Br Cu Br Cu Br Cu Br Cu Br Cu Br Cu Br Cu Br Cu Br Cu Br Cu Br Cu Br Cu Br Cu Br Cu Br Cu Br Cu Br Cu Br Cu Br Cu Br Cu Br B B Ta B B Ta B B Ta B B Ta B B Ta B B Ta B B Ta B B Ta B B Ta B B Ta B B Ta B B Ta B B Ta B B Ta B B Ta B B Ta B B Ta B B Ta B B Ta B B Ta B B Ta B B Ta B B Ta B B Ta B B Ta B B Ta B B Ta B B Ta B B Ta B B Ta B B Ta B B Ta B B Ta B B Ta B B Ta B B Ta B B Ta B B Ta B B Ta B B Ta B B Ta B B Ta B B Ta B B Ta", "substrate_atoms": 96, "positions_from_the_learned_potential_A": [[2.01, 3.3, 8.69], [0.02, 3.85, 7.43], [0.02, 10.64, 9.47], [2.0, 1.0, 9.57], [1.99, 2.69, 11.25], [0.01, 4.04, 11.67], [0.0, 0.0, 13.5], [1.99, 1.41, 13.5], [1.99, 2.81, 15.49], [0.0, 4.22, 15.49], [0.0, 0.0, 17.48], [1.99, 1.41, 17.48], [1.99, 2.81, 19.47], [0.0, 4.22, 19.47], [0.0, 0.0, 21.46], [1.99, 1.41, 21.46], [1.99, 2.81, 23.45], [0.0, 4.22, 23.45], [7.79, 0.14, 25.29], [1.93, 1.39, 25.35], [1.81, 3.13, 27.17], [7.69, 4.24, 27.09], [1.45, 10.08, 29.41], [2.0, 1.27, 28.75], [2.01, 8.93, 8.69], [0.02, 9.47, 7.43], [0.02, 5.02, 9.47], [2.0, 6.63, 9.57], [1.99, 8.31, 11.25], [0.01, 9.66, 11.67], [0.0, 5.62, 13.5], [1.99, 7.03, 13.5], [1.99, 8.44, 15.49], [0.0, 9.84, 15.49], [0.0, 5.62, 17.48], [1.99, 7.03, 17.48], [1.99, 8.44, 19.47], [0.0, 9.84, 19.47], [0.0, 5.62, 21.46], [1.99, 7.03, 21.46], [1.99, 8.44, 23.45], [0.0, 9.84, 23.45], [0.0, 5.91, 25.18], [2.06, 7.1, 25.53], [2.16, 9.02, 27.18], [7.86, 9.65, 27.24], [7.85, 4.26, 29.42], [1.63, 6.67, 29.47], [5.99, 3.3, 8.69], [4.0, 3.85, 7.43], [3.99, 10.64, 9.47], [5.98, 1.0, 9.57], [5.97, 2.69, 11.25], [3.98, 4.04, 11.67], [3.98, 0.0, 13.5], [5.96, 1.41, 13.5], [5.96, 2.81, 15.49], [3.98, 4.22, 15.49], [3.98, 0.0, 17.48], [5.96, 1.41, 17.48], [5.96, 2.81, 19.47], [3.98, 4.22, 19.47], [3.98, 0.0, 21.46], [5.96, 1.41, 21.46], [5.96, 2.81, 23.45], [3.98, 4.22, 23.45], [4.02, 0.15, 25.31], [5.92, 1.54, 25.51], [5.36, 4.08, 29.45], [3.99, 4.24, 27.4], [4.09, 10.17, 29.52], [6.49, 1.16, 29.49], [5.99, 8.93, 8.69], [4.0, 9.47, 7.43], [3.99, 5.02, 9.47], [5.98, 6.63, 9.57], [5.97, 8.31, 11.25], [3.98, 9.66, 11.67], [3.98, 5.62, 13.5], [5.96, 7.03, 13.5], [5.96, 8.44, 15.49], [3.98, 9.84, 15.49], [3.98, 5.62, 17.48], [5.96, 7.03, 17.48], [5.96, 8.44, 19.47], [3.98, 9.84, 19.47], [3.98, 5.62, 21.46], [5.96, 7.03, 21.46], [5.96, 8.44, 23.45], [3.98, 9.84, 23.45], [4.06, 5.72, 25.32], [5.95, 7.13, 25.47], [7.09, 9.35, 29.51], [4.32, 9.82, 27.2], [2.66, 3.68, 29.5], [5.14, 7.19, 29.47], [1.45, 0.1, 42.97], [0.24, 1.47, 42.97], [7.71, 11.01, 41.34], [1.44, 0.11, 39.69], [0.24, 1.48, 39.69], [7.71, 11.02, 38.04], [1.44, 0.11, 36.37], [0.24, 1.48, 36.37], [7.7, 11.03, 34.71], [1.43, 0.12, 33.07], [0.24, 1.48, 33.05], [7.71, 11.0, 31.51], [3.62, 2.15, 42.97], [2.4, 3.52, 42.97], [1.93, 1.81, 41.34], [3.61, 2.15, 39.69], [2.41, 3.52, 39.69], [1.93, 1.82, 38.04], [3.61, 2.15, 36.37], [2.41, 3.52, 36.37], [1.92, 1.81, 34.72], [3.6, 2.14, 33.08], [2.39, 3.52, 33.09], [1.95, 1.82, 31.46], [6.51, 1.13, 42.97], [5.3, 2.5, 42.97], [4.82, 0.79, 41.34], [6.5, 1.13, 39.69], [5.3, 2.5, 39.69], [4.82, 0.79, 38.04], [6.5, 1.13, 36.37], [5.3, 2.5, 36.37], [4.82, 0.79, 34.71], [6.51, 1.13, 33.06], [5.3, 2.49, 33.08], [4.81, 0.78, 31.53], [2.89, 5.22, 42.97], [1.68, 6.59, 42.97], [1.2, 4.88, 41.34], [2.89, 5.22, 39.69], [1.68, 6.59, 39.69], [1.2, 4.88, 38.04], [2.89, 5.22, 36.37], [1.69, 6.59, 36.37], [1.2, 4.89, 34.71], [2.89, 5.23, 33.09], [1.68, 6.59, 33.07], [1.23, 4.9, 31.52], [5.79, 4.19, 42.97], [4.57, 5.56, 42.97], [4.1, 3.86, 41.34], [5.78, 4.2, 39.69], [4.58, 5.57, 39.69], [4.09, 3.86, 38.04], [5.78, 4.2, 36.37], [4.58, 5.57, 36.37], [4.09, 3.86, 34.71], [5.8, 4.19, 33.09], [4.58, 5.58, 33.07], [4.08, 3.85, 31.62], [0.73, 3.17, 42.97], [7.47, 4.54, 42.97], [6.99, 2.83, 41.34], [0.72, 3.17, 39.69], [7.47, 4.54, 39.69], [6.99, 2.84, 38.04], [0.72, 3.18, 36.37], [7.47, 4.54, 36.37], [6.99, 2.83, 34.7], [0.72, 3.16, 33.05], [7.48, 4.55, 33.08], [6.95, 2.86, 31.49], [2.17, 8.28, 42.97], [0.96, 9.65, 42.97], [0.48, 7.95, 41.34], [2.17, 8.29, 39.69], [0.96, 9.66, 39.69], [0.48, 7.95, 38.04], [2.16, 8.29, 36.37], [0.96, 9.66, 36.37], [0.48, 7.94, 34.71], [2.17, 8.27, 33.08], [0.95, 9.66, 33.1], [0.5, 8.0, 31.5], [5.06, 7.26, 42.97], [3.85, 8.63, 42.97], [3.37, 6.92, 41.34], [5.06, 7.26, 39.69], [3.85, 8.63, 39.69], [3.37, 6.93, 38.04], [5.06, 7.27, 36.37], [3.86, 8.63, 36.37], [3.37, 6.92, 34.71], [5.07, 7.26, 33.08], [3.85, 8.62, 33.09], [3.38, 6.93, 31.51], [0.0, 6.24, 42.97], [6.74, 7.61, 42.97], [6.26, 5.9, 41.34], [7.95, 6.24, 39.69], [6.75, 7.61, 39.69], [6.26, 5.9, 38.04], [7.95, 6.24, 36.37], [6.75, 7.61, 36.37], [6.27, 5.91, 34.7], [7.95, 6.25, 33.05], [6.75, 7.61, 33.05], [6.26, 5.86, 31.5], [4.34, 10.33, 42.97], [3.13, 0.45, 42.97], [2.65, 9.99, 41.34], [4.33, 10.33, 39.69], [3.13, 0.45, 39.69], [2.65, 9.99, 38.04], [4.33, 10.33, 36.37], [3.13, 0.45, 36.37], [2.65, 9.99, 34.72], [4.35, 10.33, 33.1], [3.11, 0.46, 33.09], [2.66, 10.0, 31.62], [7.23, 9.31, 42.97], [6.02, 10.68, 42.97], [5.54, 8.97, 41.34], [7.23, 9.31, 39.69], [6.02, 10.68, 39.69], [5.54, 8.97, 38.04], [7.23, 9.31, 36.37], [6.02, 10.68, 36.37], [5.55, 8.96, 34.71], [7.22, 9.31, 33.08], [6.02, 10.68, 33.07], [5.52, 8.95, 31.52]], "relaxed_positions_A": [[2.01, 3.3, 8.69], [0.02, 3.85, 7.43], [0.02, 10.64, 9.47], [2.0, 1.0, 9.57], [1.99, 2.69, 11.25], [0.01, 4.04, 11.67], [0.0, 0.0, 13.5], [1.99, 1.41, 13.5], [1.99, 2.81, 15.49], [0.0, 4.22, 15.49], [0.0, 0.0, 17.48], [1.99, 1.41, 17.48], [1.99, 2.81, 19.47], [0.0, 4.22, 19.47], [0.0, 0.0, 21.46], [1.99, 1.41, 21.46], [1.99, 2.81, 23.45], [0.0, 4.22, 23.45], [7.79, 0.1, 25.35], [1.93, 1.38, 25.36], [1.74, 3.0, 27.25], [7.68, 4.22, 27.09], [1.41, 9.92, 29.44], [2.07, 1.14, 28.82], [2.01, 8.93, 8.69], [0.02, 9.47, 7.43], [0.02, 5.02, 9.47], [2.0, 6.63, 9.57], [1.99, 8.31, 11.25], [0.01, 9.66, 11.67], [0.0, 5.62, 13.5], [1.99, 7.03, 13.5], [1.99, 8.44, 15.49], [0.0, 9.84, 15.49], [0.0, 5.62, 17.48], [1.99, 7.03, 17.48], [1.99, 8.44, 19.47], [0.0, 9.84, 19.47], [0.0, 5.62, 21.46], [1.99, 7.03, 21.46], [1.99, 8.44, 23.45], [0.0, 9.84, 23.45], [0.0, 5.88, 25.21], [2.06, 7.07, 25.49], [2.13, 8.97, 27.14], [7.85, 9.64, 27.21], [7.95, 4.13, 29.44], [1.6, 6.71, 29.4], [5.99, 3.3, 8.69], [4.0, 3.85, 7.43], [3.99, 10.64, 9.47], [5.98, 1.0, 9.57], [5.97, 2.69, 11.25], [3.98, 4.04, 11.67], [3.98, 0.0, 13.5], [5.96, 1.41, 13.5], [5.96, 2.81, 15.49], [3.98, 4.22, 15.49], [3.98, 0.0, 17.48], [5.96, 1.41, 17.48], [5.96, 2.81, 19.47], [3.98, 4.22, 19.47], [3.98, 0.0, 21.46], [5.96, 1.41, 21.46], [5.96, 2.81, 23.45], [3.98, 4.22, 23.45], [4.01, 0.13, 25.33], [5.92, 1.53, 25.5], [5.44, 4.17, 29.48], [3.95, 4.2, 27.46], [4.19, 10.2, 29.54], [6.5, 1.19, 29.45], [5.99, 8.93, 8.69], [4.0, 9.47, 7.43], [3.99, 5.02, 9.47], [5.98, 6.63, 9.57], [5.97, 8.31, 11.25], [3.98, 9.66, 11.67], [3.98, 5.62, 13.5], [5.96, 7.03, 13.5], [5.96, 8.44, 15.49], [3.98, 9.84, 15.49], [3.98, 5.62, 17.48], [5.96, 7.03, 17.48], [5.96, 8.44, 19.47], [3.98, 9.84, 19.47], [3.98, 5.62, 21.46], [5.96, 7.03, 21.46], [5.96, 8.44, 23.45], [3.98, 9.84, 23.45], [4.06, 5.65, 25.39], [5.94, 7.1, 25.46], [6.99, 9.41, 29.49], [4.28, 9.78, 27.18], [2.58, 3.71, 29.53], [5.19, 7.17, 29.41], [1.45, 0.12, 43.01], [0.24, 1.49, 43.01], [7.72, 11.03, 41.37], [1.45, 0.12, 39.72], [0.24, 1.49, 39.72], [7.72, 11.03, 38.07], [1.45, 0.13, 36.41], [0.25, 1.49, 36.41], [7.71, 11.04, 34.75], [1.44, 0.14, 33.08], [0.25, 1.5, 33.06], [7.73, 11.03, 31.52], [3.62, 2.17, 43.01], [2.41, 3.54, 43.01], [1.93, 1.83, 41.37], [3.62, 2.17, 39.72], [2.41, 3.54, 39.72], [1.93, 1.83, 38.07], [3.62, 2.17, 36.41], [2.42, 3.54, 36.41], [1.92, 1.83, 34.77], [3.61, 2.15, 33.08], [2.38, 3.55, 33.1], [1.96, 1.84, 31.46], [6.52, 1.14, 43.01], [5.3, 2.51, 43.01], [4.82, 0.81, 41.37], [6.51, 1.15, 39.72], [5.3, 2.52, 39.72], [4.82, 0.81, 38.07], [6.51, 1.15, 36.41], [5.31, 2.51, 36.41], [4.82, 0.81, 34.77], [6.51, 1.14, 33.08], [5.31, 2.51, 33.1], [4.83, 0.78, 31.54], [2.9, 5.23, 43.01], [1.69, 6.6, 43.01], [1.21, 4.9, 41.37], [2.89, 5.24, 39.72], [1.69, 6.6, 39.72], [1.21, 4.9, 38.07], [2.89, 5.24, 36.41], [1.69, 6.6, 36.41], [1.2, 4.9, 34.75], [2.9, 5.25, 33.09], [1.68, 6.61, 33.1], [1.24, 4.94, 31.52], [5.79, 4.21, 43.01], [4.58, 5.58, 43.01], [4.1, 3.87, 41.37], [5.79, 4.21, 39.72], [4.58, 5.58, 39.72], [4.1, 3.88, 38.07], [5.79, 4.22, 36.41], [4.58, 5.58, 36.41], [4.1, 3.88, 34.75], [5.81, 4.21, 33.1], [4.59, 5.6, 33.08], [4.09, 3.86, 31.64], [0.73, 3.19, 43.01], [7.47, 4.56, 43.01], [6.99, 2.85, 41.37], [0.73, 3.19, 39.72], [7.47, 4.56, 39.72], [6.99, 2.85, 38.07], [0.72, 3.19, 36.41], [7.48, 4.56, 36.41], [7.0, 2.85, 34.75], [0.72, 3.19, 33.03], [7.48, 4.57, 33.07], [6.94, 2.86, 31.5], [2.18, 8.3, 43.01], [0.96, 9.67, 43.01], [0.49, 7.96, 41.37], [2.17, 8.3, 39.72], [0.97, 9.67, 39.72], [0.49, 7.97, 38.07], [2.17, 8.31, 36.41], [0.97, 9.67, 36.41], [0.48, 7.97, 34.76], [2.16, 8.3, 33.07], [0.95, 9.67, 33.1], [0.51, 7.98, 31.48], [5.07, 7.28, 43.01], [3.86, 8.65, 43.01], [3.38, 6.94, 41.37], [5.06, 7.28, 39.72], [3.86, 8.65, 39.72], [3.38, 6.94, 38.07], [5.06, 7.28, 36.41], [3.86, 8.65, 36.41], [3.38, 6.95, 34.77], [5.08, 7.28, 33.09], [3.85, 8.64, 33.09], [3.37, 6.94, 31.48], [0.01, 6.26, 43.01], [6.75, 7.63, 43.01], [6.27, 5.92, 41.37], [7.96, 6.26, 39.72], [6.75, 7.63, 39.72], [6.27, 5.92, 38.07], [7.95, 6.26, 36.41], [6.75, 7.63, 36.41], [6.27, 5.92, 34.76], [7.95, 6.26, 33.07], [6.77, 7.62, 33.07], [6.26, 5.9, 31.51], [4.35, 10.35, 43.01], [3.13, 0.47, 43.01], [2.66, 10.01, 41.37], [4.34, 10.35, 39.72], [3.14, 0.47, 39.72], [2.65, 10.01, 38.07], [4.34, 10.35, 36.41], [3.14, 0.47, 36.41], [2.65, 10.0, 34.75], [4.37, 10.34, 33.11], [3.12, 0.49, 33.1], [2.67, 10.04, 31.63], [7.24, 9.32, 43.01], [6.03, 10.69, 43.01], [5.55, 8.99, 41.37], [7.23, 9.33, 39.72], [6.03, 10.69, 39.72], [5.55, 8.99, 38.07], [7.23, 9.33, 36.41], [6.03, 10.69, 36.41], [5.56, 8.99, 34.75], [7.23, 9.32, 33.06], [6.04, 10.69, 33.05], [5.52, 8.94, 31.53]], "largest_force_eV_per_A": 0.058}, "notes_on_the_results": {"warnings": ["The joined cell has rearranged, moving an atom of Cu in CuBr by 2.5 Å, and another search could end elsewhere.", "The crystals have begun to react or mix, and the values include that. These atoms have lost at least half of their shortest bonds to their own crystal, and are bonded to the other: 1 Cu of CuBr (from Br to Ta) and 1 Br of CuBr (from Cu to Ta).", "Alone, the slab of CuBr has rearranged, moving an atom of Cu by 1.2 Å. Its bare levels are that slab's, and the work is measured against it."]}, "run_times": ["structure search with the learned potential PET-MAD and D3 (228 atoms): 565 s on 16 vCPUs (Intel Xeon).", "r²SCAN+rVV10 potentials and edges of a bulk crystal in our DFT code (2 atoms): 6 s on 16 vCPUs (AMD EPYC).", "HSE06 band edges of a bulk crystal in our DFT code (2 atoms): 6 s on 16 vCPUs (AMD EPYC).", "r²SCAN+rVV10 relaxation of a slab in our DFT code, 5 runs (96 to 228 atoms): 41 to 726 s each on 16 vCPUs (AMD EPYC).", "r²SCAN+rVV10 single point of a slab in our DFT code, 2 runs (228 atoms): 267 to 290 s each on 60 vCPUs (AMD EPYC).", "r²SCAN+rVV10 single point of a slab in our DFT code, 3 runs (96 to 132 atoms): 39 to 189 s each on 16 vCPUs (AMD EPYC, Intel Xeon)."]}